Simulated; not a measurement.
{"title": "Ordered monolayers of R–SiMe₂(NMe₂) (R = phenyl) on hydroxylated monoclinic HfO₂(001), with 7.6 bridging OH per nm²", "method": "Plane-wave PAW DFT in VASP 6.6.1, at 0 K with no vibrations. rev-vdW-DF2 relaxed the structures, and r²SCAN+rVV10, optB88-vdW and BEEF-vdW are single points on those. The three vdW-DFs use VASP's recommended PAW datasets at 500 eV, and r²SCAN+rVV10 harder ones at 600 eV. The single points have real-space projectors, a dipole correction and on a metal a finer mesh of k-points than the relaxations. Smearing is Gaussian, of 0.15 eV on a metal and otherwise 0.03, and energies are extrapolated to none. At each density, rigid molecules with extended chains were packed from random starts, the learned potential PET-MAD-S with D3 relaxed and varied the best of those, and DFT relaxed the lowest few. The free molecule is the lowest of up to four conformers, with its chain extended.", "known_errors": "This kind of calculation missed our marks against measured monolayers, each of which was compared at its measured density, or else at the one with the lowest energy per molecule. For 33 layers the change of work function was off by 0.5 to 0.6 eV (69 to 87%, by the functional), mostly too negative, which is about as poor as guessing one value. Only 8 of those were measured from a clean face, and there rev-vdW-DF2 was off by 0.4 eV (56%). The tilts of 22 were off by 23° (109%), mostly too large. The thicknesses of 13 were off by 18%, and the densities of 18 by 19%, both mostly too small. The energies are unchecked. A second, harder search of 55 random layers found a packing over 0.1 eV lower for 3 of them, by up to 0.3 eV (16%). It moved their changes of work function, which depend strongly on the packing, by about 0.14 eV (12%) on average, and by up to 1.6 eV. Finer k-points moved 16 layers' energies by at most 0.02 eV (0.3% on average). The layer is a perfect crystal with at most three molecules in its cell, on a flat face. So small a cell can space the heads unevenly, which overstates a layer's crowding. A real layer has disordered chains, domains and pinholes, and may rebuild the face, as thiolates do on Cu, Ag and Au by binding adatoms. The search started from the stated form of the head, with acidic protons free to move, so another form may be lower. No barrier to forming the layer, or to its falling apart, was calculated. The energies leave out the entropy that a gas loses on binding, and any solvent, so they don't by themselves say which density forms. ", "face": {"name": "hydroxylated monoclinic HfO₂(001), with 7.6 bridging OH per nm²", "made": "The slab was cut from the bulk crystal, with 4 trilayers, of which the lowest is held. Water was split on it, at places that were sought with the learned potential PET-MAD and ranked in r²SCAN+rVV10. Its back has the same ending, which is held too. It keeps the lattice constants of r²SCAN+rVV10, and was relaxed again in each layer's own cell."}, "molecule": {"formula": "C₁₀H₁₇NSi", "smiles": "CN(C)[Si](C)(C)c1ccccc1", "R": "phenyl"}, "equation": "O–H* + R–SiMe₂(NMe₂) → O–SiMe₂R* + HNMe₂", "notation": "* marks what is on the face, and a negative energy is downhill from the clean face and the gas. A tilt is from the face's normal, and the thickness runs from the clean face's highest atom to each molecule's highest, both other than H, and is averaged over the cell's molecules. The change of work function is that of the vacuum level over the face, against that under the slab. It leaves out band bending.", "layers": [{"molecules_per_nm²": 2.53, "area_per_molecule_Å²": 39.6, "molecules_in_the_cell": 2, "k_points": "2×3", "energy_of_the_equation_per_molecule_eV": {"rev-vdW-DF2": -0.89, "r²SCAN+rVV10": -1.02, "optB88-vdW": -1.15, "BEEF-vdW": -0.59}, "energy_per_area_in_rev-vdW-DF2_eV_per_nm²": -2.3, "change_of_work_function_eV": {"rev-vdW-DF2": -0.48, "r²SCAN+rVV10": -0.47, "optB88-vdW": -0.48, "BEEF-vdW": -0.44}, "tilt_of_each_tail_degrees": [32, 54], "thickness_Å": 5.0, "each_molecule's_bonds_to_the_face_Å": ["Si–O 1.69", "Si–O 1.68"], "packings_relaxed_with_the_potential": 80, "DFT's_other_packings_above_it_eV_per_molecule": [0.02, 0.09]}], "structure_of_one_layer": {"molecules_per_nm²": 2.53, "cell_Å": [[-10.179, 5.184, 0.0], [-5.089, -5.184, 0.0], [0.0, 0.0, 42.0]], "atoms_Å": ["O -6.35 1.32 1.47 held", "H -6.89 1.96 1.00 held", "O -10.93 -1.30 1.77 held", "O -14.08 0.79 2.10 held", "H -14.70 0.19 1.64 held", "Hf -12.27 -0.22 2.69 held", "Hf -5.11 2.41 2.92 held", "O -3.36 -1.75 3.22 held", "O -11.68 1.22 4.03 held", "O -11.23 3.89 4.31", "O -4.28 -3.54 4.84", "Hf -7.72 2.77 5.21", "Hf -10.57 0.22 5.66", "O -8.87 -0.91 5.94", "O -7.05 1.33 6.60", "O -1.46 -1.35 6.88", "O -4.73 -4.30 7.55", "Hf -3.03 -0.24 7.82", "Hf -5.89 2.39 8.28", "O -4.20 -1.71 8.61", "O -12.56 1.27 9.19", "O -12.10 -1.24 9.47", "O -5.19 1.77 10.26", "Hf -8.53 2.77 10.56", "Hf -1.34 0.22 10.79", "O -9.65 -0.73 11.20", "H -9.03 -0.03 11.58", "O -7.96 1.23 11.70", "O -12.19 -1.43 12.07", "O -6.35 -3.86 1.47 held", "H -6.89 -3.22 1.00 held", "O -5.84 -1.30 1.77 held", "O -8.99 0.79 2.10 held", "H -9.61 0.19 1.64 held", "Hf -7.19 -0.22 2.69 held", "Hf -5.11 -2.78 2.92 held", "O -8.45 3.44 3.22 held", "O -6.59 1.22 4.03 held", "O -11.23 -1.30 4.31", "O -9.37 1.65 4.84", "Hf -7.71 -2.41 5.20", "Hf -5.48 0.21 5.66", "O -3.78 -0.92 5.94", "O -7.05 -3.86 6.60", "O -11.64 -1.34 6.89", "O -9.82 0.89 7.55", "Hf -13.21 -0.24 7.83", "Hf -5.88 -2.78 8.28", "O -9.31 3.48 8.62", "O -7.47 1.29 9.19", "O -6.99 -1.22 9.45", "O -5.19 -3.40 10.29", "Hf -8.50 -2.41 10.52", "Hf -11.53 0.20 10.82", "O -4.62 -0.79 11.27", "H -3.99 -0.14 11.68", "O -2.72 1.30 11.71", "O -7.26 -1.34 12.01", "H -6.66 -1.99 12.42", "O -11.44 1.32 1.47 held", "H -11.98 1.96 1.00 held", "O -10.93 3.89 1.77 held", "O -3.90 0.79 2.10 held", "H -4.53 0.19 1.64 held", "Hf -2.10 -0.22 2.69 held", "Hf -10.20 2.41 2.92 held", "O -8.45 -1.75 3.22 held", "O -6.59 -3.96 4.03 held", "O -6.14 -1.30 4.31", "O -4.28 1.65 4.84", "Hf -2.62 -2.41 5.21", "Hf -5.48 -4.97 5.66", "O -8.88 4.26 5.95", "O -12.14 1.33 6.61", "O -6.55 -1.35 6.88", "O -4.74 0.88 7.54", "Hf -8.11 -0.23 7.82", "Hf -10.99 2.39 8.29", "O -9.28 -1.72 8.58", "O -7.46 -3.91 9.17", "O -1.91 -1.24 9.46", "O -10.31 1.79 10.29", "Hf -3.40 -2.43 10.56", "Hf -6.46 0.24 10.82", "O -9.65 4.43 11.30", "H -14.10 -0.05 11.64", "O -12.97 1.23 11.73", "O -2.18 -1.32 12.03", "Si -6.48 3.16 13.52", "C -5.07 4.22 14.19", "C -5.66 1.47 13.46", "C -7.75 3.09 14.92", "C -8.11 1.86 15.49", "C -8.84 1.80 16.68", "C -9.23 2.97 17.32", "C -8.89 4.21 16.76", "C -8.16 4.26 15.58", "H -4.98 3.97 15.26", "H -4.12 3.98 13.70", "H -5.21 5.31 14.14", "H -6.33 0.61 13.37", "H -4.84 1.44 12.73", "H -5.15 1.34 14.43", "H -7.81 0.92 15.01", "H -9.11 0.82 17.10", "H -9.80 2.93 18.26", "H -9.20 5.14 17.26", "H -7.89 5.24 15.17", "Si -12.10 3.91 13.69", "C -11.03 5.40 14.06", "C -11.27 2.33 14.17", "C -13.67 4.11 14.70", "C -13.67 4.96 15.83", "C -14.79 5.07 16.66", "C -15.94 4.34 16.38", "C -15.97 3.48 15.28", "C -14.84 3.37 14.46", "H -10.80 5.46 15.13", "H -10.05 5.37 13.55", "H -11.56 6.33 13.78", "H -11.95 1.50 13.92", "H -10.32 2.20 13.62", "H -11.04 2.30 15.25", "H -12.79 5.55 16.06", "H -14.76 5.74 17.52", "H -16.83 4.44 17.02", "H -16.87 2.91 15.06", "H -14.87 2.67 13.61"]}, "run_times": ["rev-vdW-DF2 relaxation of a molecule in VASP, with the learned potential PET-MAD-S choosing the steps, 2 runs (29 atoms): 365 to 416 s each on 32 vCPUs (AMD EPYC).", "single points of a molecule in VASP, in rev-vdW-DF2, optB88-vdW, BEEF-vdW (29 atoms): 282 s on 32 vCPUs (AMD EPYC).", "single points of a molecule in VASP, in r²SCAN+rVV10 (29 atoms): 489 s on 32 vCPUs (AMD EPYC).", "rev-vdW-DF2 relaxation of a molecule in VASP, with the learned potential PET-MAD-S choosing the steps (10 atoms): 458 s on 8 vCPUs (AMD EPYC).", "single points of a molecule in VASP, in rev-vdW-DF2, optB88-vdW, BEEF-vdW (10 atoms): 708 s on 8 vCPUs (AMD EPYC).", "single points of a molecule in VASP, in r²SCAN+rVV10 (10 atoms): 599 s on 8 vCPUs (AMD EPYC).", "search over packings with the learned potential PET-MAD-S and D3 (128 atoms): 720 s on 32 vCPUs (Intel Xeon).", "rev-vdW-DF2 relaxation in VASP, with the learned potential PET-MAD-S choosing the steps, 5 runs (90 to 128 atoms): 580 to 1,273 s each on 32 vCPUs (AMD EPYC).", "single points in VASP, in rev-vdW-DF2, optB88-vdW, BEEF-vdW, 2 runs (90 to 128 atoms): 753 to 1,094 s each on 32 vCPUs (AMD EPYC).", "single points in VASP, in r²SCAN+rVV10, 2 runs (90 to 128 atoms): 1,952 to 2,622 s each on 32 vCPUs (AMD EPYC).", "single points in VASP, in rev-vdW-DF2, with spin (128 atoms): 928 s on 32 vCPUs (Intel Xeon)."]}